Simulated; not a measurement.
{"reaction": "Ir(cod)Cp + HCl → Ir(cod)Cl + CpH", "what": "Protolysis in the gas: the Cl of HCl takes the place of Cp on Ir, and that leaves with its H.", "abbreviations": {"cod": "1,5-cyclooctadiene, C8H12", "CpH": "cyclopentadiene, C5H6", "Cp": "cyclopentadienyl, C5H5"}, "about": "One reaction of two uncharged molecules in the gas. The first is a precursor for atomic layer or chemical vapour deposition, a fragment of one or the product of its earlier exchanges, and the other a co-reactant, etchant, by-product or radical that it may meet. Such reactions run where doses overlap, and are only analogues of those on a surface. The reaction was listed by rule, so the same pair may react faster in another way, and its molecules may never have been made. Each is taken as a monomer, though some, such as BH3 and many of Al's, dimerise. Formulas show which atoms are joined, and no multiple bonds.", "method": {"program": "PySCF 2.15.1, in Gaussian basis sets with density fitting. Elements beyond Kr have scalar-relativistic core potentials, and lighter ones no relativity.", "search": "The learned potential OrbMol-v2 searched each molecule's shapes, conformers and spins. It sought the path from random guesses with the bonds half made, and by drawing the free molecules together, and followed each saddle down on both sides. Isomers of one complex are taken to interconvert freely.", "structures": "The lowest few forms of each molecule and the lowest path's saddles were relaxed in ωB97X-D3(BJ), in def2-TZVP with def2-SVP on C and H. So were that path's intermediates, and the reactants' complex and the deepest one where the potential binds them by over 34 kJ/mol, in one whole spin. That functional also gave the harmonic vibrations (by finite differences), the dipoles, the Mayer bond orders and the Hirshfeld charges, whose free atoms are spherical, spin-restricted Hartree–Fock ones.", "energies": "Single points on those structures in def2-TZVPD, with no counterpoise correction. ωB97M-V is the main method, and each molecule has the spin that is lowest in it. Open shells are unrestricted, and so is a singlet saddle, pair's complex or molecule with a partly filled d shell, where ωB97X-D3(BJ) finds that lower. Those states were tested for stability only in that functional, from which the others start. The d⁰ molecules of Cr, Ru and Os were tested too, unless a doubt says otherwise, but are taken as open shells only where all four functionals prefer that by 8 kJ/mol or more, since exact exchange favours it. Other singlet molecules are restricted and untested. r²SCAN has no exact exchange, and usually puts barriers too low. Spin–orbit coupling is left out, but for the levels of free O, OH and halogen atoms, which are from separate first-order PBE0 runs in our DFT code.", "thermal_terms": "Ideal gases at 1 bar, of rigid rotors with unscaled harmonic vibrations, each in one conformer. The entropy of modes under about 100 cm⁻¹ is damped by Grimme's formula. All the methods share these terms."}, "known_errors": ["Against measurements on small molecules, ωB97M-V missed three of our five marks. Its reaction enthalpies are off by 7 kJ/mol on average (8%) in 27 cases with no transition metal, which passed, and by 20 (24%) in 14 with one, which missed. Its 16 rates of abstraction are off threefold on average, which passed. Its 12 other rates are off twentyfold, and their changes between like cases by 106%, which missed. The worst are its only two of transition metals: Ti(NMe2)4 with NH3 is ten million times too slow, for no known reason, and Fe(CO)4 with H2, which changes spin, 20,000 times too fast. Its 20 activation energies are off by 7 kJ/mol (42%), which missed. In that order CCSD(T), which lacks that Ti case, is off by 6%, 16%, elevenfold, eightfold and 21%. Four more cases have no calculated rate. Nearly all the rates are of silanes and germanes, and none is of Mo, W, Ru, Rh or Ir, nor of an exchange between centres, a silylation, an addition to an oxo or a transfer of O.", "In 47 random cases with a rate, most of them small, a separate search from other random starts gave one over ten times higher in 1 (2%), by 300,000 times, and over ten times lower in 2.", "DFT refines only the potential's lowest saddle for a stage, unless that fails. "], "molecules": {"Ir(cod)Cp": {"spin": "singlet", "reacting_bonds": ["Ir–C 2.19 Å, order 0.47; summed over that group's 5 donor atoms, 1.99"], "charges_e": ["Ir +0.19"], "dipole_D": 0.89, "symmetry_number": 1}, "HCl": {"spin": "singlet", "reacting_bonds": ["H–Cl 1.28 Å, order 0.99"], "dipole_D": 1.26, "symmetry_number": 1}, "Ir(cod)Cl": {"spin": "singlet", "reacting_bonds": ["Ir–Cl 2.29 Å, order 0.84"], "charges_e": ["Ir +0.24"], "dipole_D": 4.66, "symmetry_number": 1}, "CpH": {"spin": "singlet", "reacting_bonds": ["H–C 1.11 Å, order 0.92"], "dipole_D": 0.49, "symmetry_number": 2}}, "reaction_enthalpy_at_298_K_kJ_mol": {"ωB97M-V": 110.4, "PW6B95-D3(BJ)": 100.5, "PBE0-D3(BJ)": 100.7, "r²SCAN-D4": 88.5, "range": "21.9 kJ/mol, 22% of their mean size", "signs": "agree"}, "of_which_zero_point_kJ_mol": 7.1, "reaction_entropy_at_298_K_J_mol_K": 45.4, "ωB97M-V_reaction_free_energy_at_1_bar_kJ_mol": {"100 °C": 93.4, "200 °C": 89.0, "300 °C": 84.7, "400 °C": 80.5}, "paths": [{"whole_spin": "singlet", "tries": 184, "path": "The lowest found, which DFT didn't confirm whole, so it has no rate. A lower one may exist.", "stages": [{"no_saddle_in_DFT": "The potential has one between the reactants' complex and the products' complex. DFT converged no saddle from it.", "electronic_energy_of_the_potentials_saddle_over_the_free_reactants_kJ_mol": {"ωB97M-V": 97.5, "PW6B95-D3(BJ)": 85.1, "PBE0-D3(BJ)": 74.5, "r²SCAN-D4": 58.5, "range": "39.0 kJ/mol, 49% of their mean size", "signs": "agree"}}], "lowest_complexes_found": [{"what": "the reactants' complex", "enthalpy_over_the_free_reactants_at_298_K_kJ_mol": {"ωB97M-V": -30.6, "PW6B95-D3(BJ)": -30.2, "PBE0-D3(BJ)": -33.0, "r²SCAN-D4": -33.1, "range": "2.9 kJ/mol, 9% of their mean size", "signs": "agree"}, "entropy_at_298_K_J_mol_K": -138.1, "parting": ["Ir–C 2.20 Å, order 0.47; summed over that group's 5 donor atoms, 2.00", "H–Cl 1.31 Å, order 0.88"], "forming": ["Ir–Cl 3.81 Å, order 0.04", "H–C 2.66 Å, order 0.00"], "charge_on_the_first_reactants_atoms_e": 0.05}]}], "doubts": ["Some of these results are doubtful; see the notes after them."], "notes_on_the_results": {"doubts": ["On the potential the singlet saddle's descent towards the reactants stops in a strained form, about 115 kJ/mol over them. The way between the two wasn't sought, so the barrier may be higher."]}, "run_times": ["search over shapes, conformers and spins, with the learned potential OrbMol-v2 (31 atoms): 260 s on 16 vCPUs (AMD EPYC).", "ωB97X-D3(BJ) relaxations and vibrations, and single points in four functionals, in PySCF (31 atoms): 3,914 s on 16 vCPUs (AMD EPYC).", "search over shapes, conformers and spins, with the learned potential OrbMol-v2, 3 runs (2 to 22 atoms): 10 to 49 s each on 4 vCPUs (AMD EPYC, Intel Xeon).", "ωB97X-D3(BJ) relaxations and vibrations, and single points in four functionals, in PySCF, 2 runs (2 to 11 atoms): 8 to 154 s each on 4 vCPUs (AMD EPYC).", "ωB97X-D3(BJ) relaxations and vibrations, and single points in four functionals, in PySCF (22 atoms): 1,727 s on 8 vCPUs (AMD EPYC).", "search for a reaction's path, with the learned potential OrbMol-v2, 2 runs (33 atoms): 1,753 to 3,514 s each on 16 vCPUs (AMD EPYC, Intel Xeon).", "ωB97X-D3(BJ) saddle search and vibrations, and single points in four functionals, in PySCF (33 atoms): 26,812 s on 16 vCPUs (AMD EPYC).", "ωB97X-D3(BJ) relaxation of a complex, its vibrations, and single points in four functionals, in PySCF (33 atoms): 6,291 s on 16 vCPUs (AMD EPYC)."]}